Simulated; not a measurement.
{"material": "Im-3m Cs(100) on P4/nmm PrOI(001)", "family": "metals on semiconductors and insulators", "design": {"substrate": "PrOI", "film": "Cs", "fit": 1}, "method": "One abrupt interface between two stoichiometric slabs in vacuum, at 0 K, with the film strained to the substrate. Indices are on the axes of each space group's standard setting. Each crystal was relaxed beforehand in r²SCAN+rVV10 in VASP. The learned potential PET-MAD ranked its faces and endings, and with D3 chose the arrangement, and but for magnetic metals and some other magnets set the film's thinning and inner displacements and each slab's far face, which DFT holds as they are. r²SCAN+rVV10 in our DFT code (PAW, 480 eV, dipole correction) relaxed up to 6 Å on each side of the interface, and the same atoms of each slab alone, for up to three pairs of endings. The values are those of the pair with the highest work of separation less the cost of its two cuts, which is the potential's less what the bare slabs gain in DFT. Band edges are those of the unstrained bulk crystals in HSE06, plus any spin–orbit shift from r²SCAN in VASP, lined up by the atoms' potentials in each slab's middle, and followed to the interface along any field there.", "check_against_measurements": {"summary": "The barriers were compared with published measurements on 249 pairs, whatever face was measured and with a pair's two barriers related by its measured gap, and were 0.45 eV off for electrons and 0.53 for holes (root mean square), with the largest misses on wide gaps. Their differences between two substrates under one metal beat predicting none, though for electrons only narrowly without the gaps of over 5 eV, but those between two metals on one substrate didn't: they were 0.44 eV off against 0.38, though 70% of those measured at 0.2 eV or more had the right sign. The works were compared with those of 62 pairs, mostly from liquid drops on ceramics or glass and then raised by 28% (the median by which the solid metals' calculated surface energies exceed their liquids' measured surface tensions), and were 0.76 J/m² too high on average, most of all on nitrides, SiC and diamond, and their differences were worse than predicting none (1.04 against 0.54 J/m²). The dipole is unchecked. Where two metals' barriers were calculated to differ by 0.65 eV or more, the measured difference was typically a third of that, so a ranking of metals is the calculation's, and may not hold in real contacts. The 25 electron barriers that were calculated at 0.6 eV or less, with 1.5 eV or more for holes, were 0.5 eV too low on average. About a fifth of the library was added after this comparison: most of its magnets, ordered alloys and semimetals, every crystal of over 24 atoms, and those with Pr, Nd or a noble gas. Eleven electron barriers with those metals, seven of them Cr's, were then 0.77 eV off, or 0.43 without Cr on BN, which was 2.2 eV too low. Three more were stopped unfinished.", "properties": {"electron barrier": {"bar": "missed, with an error in a change of substrate of 0.63 eV, against a bar of 0.40 and 1.31 for predicting no change", "least_change_taken_as_resolved": "0.65 eV"}, "hole barrier": {"bar": "missed, with an error in a change of substrate of 0.80 eV, against a bar of 0.40 and 1.71 for predicting no change", "least_change_taken_as_resolved": "0.8 eV"}}, "failed": {"a barrier's change between two metals on one substrate": "an error of 0.44 eV, against a bar of 0.40 and 0.38 for predicting no change", "work of separation": "an error in a change of 1.04 J/m², against a bar of 0.45 and 0.54 for predicting no change"}}, "known_limit": "Against measurements of liquid metals on crystals with a gap, this method's works of separation did worse than predicting no change. They are those of ideal, clean faces, and can be many times the measured ones, above all on diamond, SiC and nitrides.", "warnings": ["The 4f electrons of Pr are held in the core, as for a trivalent atom, by pslibrary's PAW files with an added f projector that was set by agreement with VASP.", "In real PrOI, 4f levels can lie inside this gap, which may then be narrower by over 1 eV, with a higher valence edge, and neither code has them.", "Nothing tests how far the two crystals would react in time, or whether this interface could be grown. Other faces, endings or oxygen contents can give very different values."], "caution": "Some of these results are doubtful; see the notes after them.", "substrate": {"formula": "PrOI", "space_group": "P4/nmm", "lattice_lengths_A": [4.105, 4.105, 9.232], "face": "(001)", "cells_in_the_ending": 1, "outer_planes_before_relaxing": "I, Pr at 1.9 Å", "on_the_relaxed_bare_face": "each element's outermost atom lies at a depth of 0.0 Å for I, 1.9 Å for Pr and 3.1 Å for O", "hse06_gap_eV": 4.32, "r2scan_rvv10_gap_without_spin_orbit_coupling_eV": 4.03, "spin_orbit_coupling_included": true, "bare_ionisation_energy_eV": 6.76, "bare_electron_affinity_eV": 2.44}, "film": {"formula": "Cs", "space_group": "Im-3m", "lattice_lengths_A": [6.161, 6.161, 6.161], "face": "(100)", "cells_in_the_ending": 1, "outer_planes_before_relaxing": "Cs, Cs at 3.1 Å", "note": "The lattice lengths are the unstrained crystal's, and the bare levels the strained film's.", "bare_work_function_eV": 2.04}, "fit": "4 cells of Cs(100) on 9 of PrOI(001), with [010] along [100], in 151.6 Å² and 124 atoms; the film is strained by −0.1% and −0.1% in the plane and −0.5% along its normal", "values": {"electron_barrier_eV": 0.29, "hole_barrier_eV": 4.03, "work_of_separation_J_per_m2": 0.17, "shortest_distance_across_A": 3.75, "interface_dipole_eV": -0.69}, "standard_errors": {"electron_barrier_eV": 0.2, "hole_barrier_eV": 0.2, "interface_dipole_eV": 0.2}, "definitions": {"electron_barrier_eV": "The substrate's conduction edge less the Fermi level.", "hole_barrier_eV": "The Fermi level less the substrate's valence edge.", "work_of_separation_J_per_m2": "The energy to part the interface into two relaxed slabs, with the film still strained.", "shortest_distance_across_A": "The shortest distance between an atom of the substrate and one of the film.", "interface_dipole_eV": "How far joining raises the film's levels against the substrate's, from where a common vacuum level puts them.", "standard_errors": "Rough allowances for tied endings, a field in a slab, charge in r²SCAN's bands or a semimetal's gap on the k-mesh. They aren't statistical, and leave out the method's own error."}, "search": ["the learned potential PET-MAD, with D3's dispersion, relaxed 32 placings, and has a work of separation of 0.50 J/m² for this one", "PrOI ends, before relaxing and in one cell of its face, in I, Pr at 1.9 Å", "the potential has no spin, and was given La in place of Pr"], "other_endings": [], "bonding": "shortest distance across 3.75 Å (Cs–I, the film's atom first); contacts within 1.17 times their covalent radii and 0.7 Å of both atoms' shortest: Cs–I 11.9 per nm² at 3.75–4.42 Å", "structure": {"cell_A": [[12.314, 0.0, 0.0], [0.0, 12.314, 0.0], [0.0, 0.0, 40.32]], "symbols": "I Pr O O Pr I I Pr O O Pr I I Pr O O Pr I I Pr O O Pr I I Pr O O Pr I I Pr O O Pr I I Pr O O Pr I I Pr O O Pr I I Pr O O Pr I I Pr O O Pr I I Pr O O Pr I I Pr O O Pr I I Pr O O Pr I I Pr O O Pr I I Pr O O Pr I I Pr O O Pr I I Pr O O Pr I I Pr O O Pr I Cs Cs Cs Cs Cs Cs Cs Cs Cs Cs Cs Cs Cs Cs Cs Cs", "substrate_atoms": 108, "positions_from_the_learned_potential_A": [[2.05, 12.31, 6.76], [0.0, 2.05, 8.7], [0.0, 12.31, 9.9], [2.06, 2.05, 9.9], [2.05, 0.0, 11.12], [0.0, 2.05, 13.0], [2.05, 0.0, 16.12], [0.0, 2.05, 18.0], [0.0, 12.31, 19.28], [2.05, 2.05, 19.28], [2.06, 12.31, 20.42], [0.0, 2.04, 22.55], [2.05, 4.1, 6.76], [0.0, 6.15, 8.7], [0.0, 4.1, 9.9], [2.06, 6.15, 9.9], [2.05, 4.1, 11.12], [0.0, 6.16, 13.0], [2.05, 4.1, 16.12], [0.0, 6.16, 18.0], [0.0, 4.11, 19.28], [2.05, 6.16, 19.28], [2.06, 4.1, 20.41], [0.0, 6.14, 22.61], [2.05, 8.21, 6.76], [0.0, 10.26, 8.7], [0.0, 8.21, 9.9], [2.06, 10.26, 9.9], [2.05, 8.21, 11.12], [0.0, 10.26, 13.0], [2.05, 8.21, 16.12], [0.0, 10.26, 18.0], [0.0, 8.21, 19.28], [2.05, 10.26, 19.28], [2.05, 8.21, 20.41], [0.0, 10.25, 22.54], [6.16, 12.31, 6.76], [4.11, 2.05, 8.7], [4.11, 12.31, 9.9], [6.16, 2.05, 9.9], [6.16, 0.0, 11.12], [4.1, 2.05, 13.0], [6.16, 0.0, 16.12], [4.1, 2.05, 18.0], [4.1, 12.31, 19.26], [6.16, 2.06, 19.26], [6.16, 12.31, 20.4], [4.15, 2.0, 22.47], [6.16, 4.1, 6.76], [4.11, 6.15, 8.7], [4.11, 4.1, 9.9], [6.16, 6.15, 9.9], [6.16, 4.1, 11.12], [4.1, 6.16, 13.0], [6.16, 4.1, 16.12], [4.1, 6.16, 18.0], [4.1, 4.11, 19.28], [6.16, 6.15, 19.28], [6.16, 4.1, 20.42], [4.11, 6.15, 22.55], [6.16, 8.21, 6.76], [4.11, 10.26, 8.7], [4.11, 8.21, 9.9], [6.16, 10.26, 9.9], [6.16, 8.21, 11.12], [4.1, 10.26, 13.0], [6.16, 8.21, 16.12], [4.1, 10.26, 18.0], [4.1, 8.21, 19.28], [6.16, 10.25, 19.26], [6.16, 8.21, 20.42], [4.15, 10.3, 22.47], [10.26, 12.31, 6.76], [8.21, 2.05, 8.7], [8.21, 12.31, 9.9], [10.26, 2.05, 9.9], [10.26, 0.0, 11.12], [8.21, 2.05, 13.0], [10.26, 0.0, 16.12], [8.21, 2.05, 18.0], [8.22, 12.31, 19.26], [10.27, 2.05, 19.28], [10.26, 0.0, 20.42], [8.17, 2.0, 22.46], [10.26, 4.1, 6.76], [8.21, 6.15, 8.7], [8.21, 4.1, 9.9], [10.26, 6.15, 9.9], [10.26, 4.1, 11.12], [8.21, 6.16, 13.0], [10.26, 4.1, 16.12], [8.21, 6.16, 18.0], [8.21, 4.11, 19.28], [10.27, 6.16, 19.28], [10.26, 4.1, 20.41], [8.21, 6.15, 22.55], [10.26, 8.21, 6.76], [8.21, 10.26, 8.7], [8.21, 8.21, 9.9], [10.26, 10.26, 9.9], [10.26, 8.21, 11.12], [8.21, 10.26, 13.0], [10.26, 8.21, 16.12], [8.21, 10.26, 18.0], [8.21, 8.21, 19.28], [10.27, 10.26, 19.28], [10.26, 8.21, 20.41], [8.17, 10.3, 22.46], [0.03, 6.16, 33.56], [3.09, 9.24, 30.41], [12.31, 6.15, 28.63], [9.97, 8.5, 25.06], [6.19, 6.16, 33.56], [9.24, 9.24, 30.41], [6.14, 6.15, 27.17], [2.35, 8.5, 25.06], [0.03, 0.0, 33.56], [3.09, 3.09, 30.41], [0.01, 12.3, 27.18], [9.96, 3.79, 25.06], [6.19, 0.0, 33.56], [9.24, 3.09, 30.41], [6.16, 12.31, 25.75], [2.34, 3.8, 25.05]], "relaxed_positions_A": [[2.05, 12.31, 6.76], [0.0, 2.05, 8.7], [0.0, 12.31, 9.9], [2.06, 2.05, 9.9], [2.05, 0.0, 11.12], [0.0, 2.05, 13.0], [2.05, 0.0, 16.12], [0.0, 2.05, 18.0], [-0.0, 12.31, 19.19], [2.05, 2.05, 19.19], [2.05, 12.31, 20.35], [-0.0, 2.06, 22.32], [2.05, 4.1, 6.76], [0.0, 6.15, 8.7], [0.0, 4.1, 9.9], [2.06, 6.15, 9.9], [2.05, 4.1, 11.12], [0.0, 6.16, 13.0], [2.05, 4.1, 16.12], [0.0, 6.16, 18.0], [-0.0, 4.11, 19.19], [2.05, 6.16, 19.19], [2.05, 4.11, 20.35], [0.0, 6.16, 22.36], [2.05, 8.21, 6.76], [0.0, 10.26, 8.7], [0.0, 8.21, 9.9], [2.06, 10.26, 9.9], [2.05, 8.21, 11.12], [0.0, 10.26, 13.0], [2.05, 8.21, 16.12], [0.0, 10.26, 18.0], [-0.0, 8.21, 19.19], [2.05, 10.26, 19.19], [2.05, 8.21, 20.35], [-0.0, 10.25, 22.32], [6.16, 12.31, 6.76], [4.11, 2.05, 8.7], [4.11, 12.31, 9.9], [6.16, 2.05, 9.9], [6.16, 0.0, 11.12], [4.1, 2.05, 13.0], [6.16, 0.0, 16.12], [4.1, 2.05, 18.0], [4.09, 12.31, 19.18], [6.16, 2.06, 19.18], [6.16, 12.31, 20.33], [4.13, 2.02, 22.27], [6.16, 4.1, 6.76], [4.11, 6.15, 8.7], [4.11, 4.1, 9.9], [6.16, 6.15, 9.9], [6.16, 4.1, 11.12], [4.1, 6.16, 13.0], [6.16, 4.1, 16.12], [4.1, 6.16, 18.0], [4.11, 4.11, 19.19], [6.16, 6.16, 19.19], [6.16, 4.11, 20.35], [4.1, 6.16, 22.31], [6.16, 8.21, 6.76], [4.11, 10.26, 8.7], [4.11, 8.21, 9.9], [6.16, 10.26, 9.9], [6.16, 8.21, 11.12], [4.1, 10.26, 13.0], [6.16, 8.21, 16.12], [4.1, 10.26, 18.0], [4.11, 8.21, 19.19], [6.16, 10.25, 19.18], [6.16, 8.21, 20.35], [4.13, 10.29, 22.27], [10.26, 12.31, 6.76], [8.21, 2.05, 8.7], [8.21, 12.31, 9.9], [10.26, 2.05, 9.9], [10.26, 0.0, 11.12], [8.21, 2.05, 13.0], [10.26, 0.0, 16.12], [8.21, 2.05, 18.0], [8.22, 12.31, 19.18], [10.26, 2.05, 19.19], [10.26, -0.0, 20.35], [8.17, 2.02, 22.27], [10.26, 4.1, 6.76], [8.21, 6.15, 8.7], [8.21, 4.1, 9.9], [10.26, 6.15, 9.9], [10.26, 4.1, 11.12], [8.21, 6.16, 13.0], [10.26, 4.1, 16.12], [8.21, 6.16, 18.0], [8.21, 4.11, 19.19], [10.26, 6.16, 19.19], [10.26, 4.11, 20.35], [8.22, 6.16, 22.32], [10.26, 8.21, 6.76], [8.21, 10.26, 8.7], [8.21, 8.21, 9.9], [10.26, 10.26, 9.9], [10.26, 8.21, 11.12], [8.21, 10.26, 13.0], [10.26, 8.21, 16.12], [8.21, 10.26, 18.0], [8.21, 8.21, 19.19], [10.26, 10.26, 19.19], [10.26, 8.21, 20.35], [8.17, 10.3, 22.27], [0.07, 6.15, 34.23], [3.12, 9.23, 31.08], [12.33, 6.15, 28.94], [9.86, 8.61, 25.17], [6.22, 6.15, 34.23], [9.28, 9.23, 31.08], [6.16, 6.15, 28.09], [2.44, 8.58, 25.14], [0.07, -0.01, 34.23], [3.12, 3.07, 31.08], [0.16, 12.31, 28.04], [9.86, 3.69, 25.18], [6.22, -0.01, 34.23], [9.28, 3.07, 31.08], [6.05, 12.32, 25.39], [2.43, 3.74, 25.14]], "largest_force_eV_per_A": 0.036}, "notes_on_the_results": {"warnings": ["The Fermi level has reached r²SCAN's own conduction band, whose carriers hold it back, so the barriers are less sure. The edges are read just behind the relaxed atoms.", "The joined cell has rearranged, moving an atom of Cs in Cs by 2.6 Å, and another search could end elsewhere.", "In the joined cell, through much of the slab of Cs, some distances between neighbours have changed by about 0.5 Å beyond any strain, so it may no longer have the structure that is named."]}, "run_times": ["structure search with the learned potential PET-MAD and D3 (124 atoms): 142 s on 16 vCPUs (Intel Xeon).", "r²SCAN+rVV10 potentials and edges of a bulk crystal in our DFT code (6 atoms): 8 s on 16 vCPUs (Intel Xeon).", "HSE06 band edges of a bulk crystal in our DFT code (6 atoms): 26 s on 16 vCPUs (AMD EPYC).", "r²SCAN+rVV10 relaxation of a slab in our DFT code, 3 runs (16 to 124 atoms): 41 to 3,788 s each on 16 vCPUs (AMD EPYC).", "r²SCAN+rVV10 single point of a slab in our DFT code (124 atoms): 2,118 s on 60 vCPUs (AMD EPYC).", "r²SCAN+rVV10 relaxation of a slab in our DFT code (108 atoms): 260 s on 16 vCPUs (AMD EPYC).", "r²SCAN+rVV10 single point of a slab in our DFT code (108 atoms): 66 s on 16 vCPUs (AMD EPYC).", "r²SCAN+rVV10 single point of a slab in our DFT code (16 atoms): 58 s on 16 vCPUs (AMD EPYC)."]}